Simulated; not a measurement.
{"subject": "Segregation of Hf to the Σ11 (113)[1-10] symmetric tilt boundary of Cu (fcc)", "series": ["Guests at the Σ11 (113)[1-10] symmetric tilt boundary of Cu (fcc), in which the guest changes", "Hf at the grain boundaries of Cu (fcc), in which the boundary changes", "Hf at the Σ11 (113)[1-10] symmetric tilt boundary of fcc metals, in which the host changes"], "method": "Plane-wave PAW r²SCAN, at a cutoff of 450 eV, with no spin–orbit coupling, zero-point energy or entropy. The periodic cell has 176 sites and one guest for every 0.85 nm² of the boundary, 9.8 Å from its images. Its size is fixed, and its second boundary, whose atoms are held, is 12.0 Å away. The learned potential PET-MAD proposed forms at the boundary from 19 starts. r²SCAN relaxed 4 of those forms, mostly the likeliest to be lowest. The perfect crystal, in a cell of 108 sites, was searched likewise. The starts had the guest both on sites and in holes, and an atom that it replaces goes to the perfect crystal. A guest beside a vacancy wasn't tried, and a large one may lie lower there. Relaxations ran to 0.015 eV/Å, looser than the program's default, on 4 k-points with a Gaussian smearing of 0.25 eV. Each energy is a single point on 30 k-points, at a smearing of 0.15 eV, with a search for lower electronic states, extrapolated to no smearing. In those the program solves a few k-points and interpolates to the rest, which isn't its default, and the search's trials take a coarser mesh. The other cells' meshes are about as dense. The other methods are such single points on r²SCAN's lowest structures, scaled to their own volume of Cu: PBEsol (360 eV, lengths × 0.9964) and RPBE (360 eV, lengths × 1.0269). Neighbours are an element's atoms up to 1.25 times as far as its nearest. A segregation energy is a form's energy less that of the guest's lowest form in the perfect crystal, so a negative one means that the boundary binds it. Whether the guest would dissolve or precipitate isn't tested.", "known_errors": "In our tests on 14 cases in metals, twice the area moved the lowest segregation energy by 0.04 eV on average (6% of the mean size, and at most 0.20 eV), and the change in the work of separation by 0.05 eV on average (5% of the mean size, and at most 0.39 eV). Harder searches on other potentials found a form over 0.05 eV lower, in the bulk or at the boundary, in none of 40 random cases, and on the faces in 1 of 40.", "lab_check": "This sort missed its lab check, of segregation energies in metals. Differences between guests' enthalpies in one metal were off by 0.43 eV, or 139% of their measured size. The median of three of our higher-energy boundaries stood for a polycrystal. Ours is the lowest site's energy at 0 K, while a measurement is made hot, and averages over many sites.", "clean_boundary": {"method": "r²SCAN", "crystal": "fcc", "sigma": 11, "disorientation_deg": 50.48, "energy_J_m2": 0.348, "excess_volume_A": 0.14, "work_of_separation_J_m2": 3.36, "roomiest_hole_radius_A": 1.92, "roomiest_hole_radius_in_the_bulk_A": 1.79, "repeat_in_coincidence_cells": 1, "found_by": "A search of 2,376 trials on interatomic potentials, ranked by the learned PET-MAD, varied the grains' slide, the boundary's number of atoms and its repeat, at the crystal's composition. r²SCAN relaxed the lowest candidates, and this is the lowest of those that ended soundly, or the simplest that ties with it."}, "in_the_perfect_crystal": [{"form": "in place of Cu", "r²SCAN": {"site_without_the_guest": {"neighbours": "12 Cu at a mean 2.53 Å", "Voronoi_volume_A3": 11.4}, "guest_to_neighbours_A": {"Cu": [2.62, 2.62, 2.62, 2.62, 2.62, 2.62, 2.62, 2.62, 2.62, 2.62, 2.62, 2.62]}, "guest_Voronoi_volume_A3": 12.7, "largest_move_of_the_host_A": 0.09, "guest_Bader_charge_e": 1.55}}], "at_the_boundary": [{"form": "in place of Cu, on the plane (the roomiest site)", "such_places_per_nm2": 9.43, "r²SCAN": {"site_without_the_guest": {"neighbours": "12 Cu at a mean 2.57 Å", "Voronoi_volume_A3": 12.1}, "guest_to_neighbours_A": {"Cu": [2.61, 2.61, 2.62, 2.62, 2.65, 2.65, 2.65, 2.65, 2.72, 2.72, 2.72, 2.72]}, "guest_Voronoi_volume_A3": 13.5, "largest_move_of_the_host_A": 0.14, "guest_Bader_charge_e": 1.59, "segregation_energy_eV": -0.39}}, {"form": "in place of Cu, 1.2 Å from the plane", "such_places_per_nm2": 18.87, "r²SCAN": {"site_without_the_guest": {"neighbours": "11 Cu at a mean 2.52 Å", "Voronoi_volume_A3": 11.8}, "guest_to_neighbours_A": {"Cu": [2.49, 2.63, 2.63, 2.63, 2.63, 2.64, 2.64, 2.67, 2.67, 2.68, 2.68]}, "guest_Voronoi_volume_A3": 13.5, "largest_move_of_the_host_A": 0.24, "guest_Bader_charge_e": 1.58, "segregation_energy_eV": -0.2}}, {"form": "in place of Cu, 2.2 Å from the plane", "such_places_per_nm2": 18.87, "r²SCAN": {"site_without_the_guest": {"neighbours": "12 Cu at a mean 2.53 Å", "Voronoi_volume_A3": 11.5}, "guest_to_neighbours_A": {"Cu": [2.6, 2.61, 2.61, 2.62, 2.62, 2.64, 2.64, 2.64, 2.64, 2.65, 2.65, 2.65]}, "guest_Voronoi_volume_A3": 12.9, "largest_move_of_the_host_A": 0.13, "guest_Bader_charge_e": 1.54, "segregation_energy_eV": -0.11}}, {"form": "in place of Cu, 3.3 Å from the plane (the tightest site)", "such_places_per_nm2": 18.87, "r²SCAN": {"site_without_the_guest": {"neighbours": "12 Cu at a mean 2.52 Å", "Voronoi_volume_A3": 11.4}, "guest_to_neighbours_A": {"Cu": [2.61, 2.61, 2.61, 2.61, 2.62, 2.63, 2.63, 2.63, 2.63, 2.63, 2.63, 2.64]}, "guest_Voronoi_volume_A3": 12.8, "largest_move_of_the_host_A": 0.15, "guest_Bader_charge_e": 1.55, "segregation_energy_eV": 0.0}}], "lowest_form": {"segregation_energy_eV": {"r²SCAN": -0.39, "PBEsol": -0.4, "RPBE": -0.32}, "agreement": "The methods agree on the sign. In r²SCAN, PBEsol and RPBE the boundary binds the guest. They span 0.08 eV, or 20% of the largest."}, "cohesion": {"method": "The cell is parted at the weakest cut that was found for the clean boundary (others may be as weak) by 13 Å of vacuum, with a dipole correction, and relaxed. The change in the work of separation is the guest's energy on the faces less that in its lowest form at the boundary (Rice and Wang's measure), so a positive one strengthens it and a negative one embrittles it. This is ideal brittle parting, with no plasticity, and it matters only as far as the guest gathers there. r²SCAN relaxed 3 of the potential's forms on the faces.", "lab_check": "This sort passed its lab check, of the sign of a guest's effect on cohesion in metals. Most of those measurements are loose, and the size of the change is unchecked.", "with_the_guest_in_its_lowest_form_on_or_just_under_either_face": {"form": "in place of Cu, 0.6 Å beneath the outermost plane of a face, though open to the vacuum", "r²SCAN": {"site_without_the_guest": {"neighbours": "10 Cu at a mean 2.52 Å", "Voronoi_volume_A3": 14.7}, "guest_off_that_site_A": 0.35, "guest_to_neighbours_A": {"Cu": [2.59, 2.62, 2.62, 2.63, 2.63, 2.68, 2.68, 2.81, 2.82, 2.82]}, "largest_move_of_the_host_A": 0.33, "guest_Bader_charge_e": 1.57, "change_in_work_function_eV": 0.03, "segregation_energy_eV": -0.33}, "change_in_work_of_separation_eV_per_guest": {"r²SCAN": 0.07, "PBEsol": 0.09, "RPBE": 0.21}, "at_this_coverage": {"r²SCAN": {"J_m2": 0.01, "percent_of_the_clean_work": 0.4}}, "agreement": "The methods agree on the sign. In r²SCAN, PBEsol and RPBE it raises the work of separation of the boundary. They span 0.14 eV, or 67% of the largest."}, "with_the_guest_left_where_that_cut_finds_it": {"form": "in place of Cu, 0.3 Å beyond the outermost plane of a face", "r²SCAN": {"site_without_the_guest": {"neighbours": "7 Cu at a mean 2.48 Å"}, "guest_to_neighbours_A": {"Cu": [2.55, 2.63, 2.63, 2.65, 2.65, 2.68, 2.68]}, "largest_move_of_the_host_A": 0.14, "guest_Bader_charge_e": 1.41, "change_in_work_function_eV": -0.36, "segregation_energy_eV": 0.17}, "change_in_work_of_separation_eV_per_guest": {"r²SCAN": 0.57, "PBEsol": 0.55, "RPBE": 0.8}, "at_this_coverage": {"r²SCAN": {"J_m2": 0.11, "percent_of_the_clean_work": 3.2}}, "agreement": "The methods agree on the sign. In r²SCAN, PBEsol and RPBE it raises the work of this parting, which isn't the easiest. They span 0.25 eV, or 31% of the largest."}}, "structure": {"about": "The lowest form at the boundary, relaxed in r²SCAN, in Å, from the guest outwards. The boundary is normal to z.", "cell": [[5.057, -8.386, 0.0], [5.057, 8.386, 0.0], [0.0, 0.0, 24.006]], "atoms": "Hf 0.00 0.00 0.00; Cu 0.00 -2.29 1.25; Cu 0.00 -2.29 -1.25; Cu -2.61 0.15 0.00; Cu 2.62 0.15 0.00; Cu 1.29 -0.26 -2.30; Cu -1.30 -0.26 2.29; Cu 1.30 -0.26 2.29; Cu -1.30 -0.26 -2.29; Cu 1.29 2.06 -1.21; Cu 1.30 2.06 1.21; Cu -1.30 2.06 1.21; Cu -1.30 2.06 -1.21; Cu 2.50 -2.14 -1.19; Cu -2.50 -2.14 1.19; Cu 2.51 -2.14 1.19; Cu -2.51 -2.14 -1.19; Cu 0.00 1.66 3.32; Cu -0.01 1.66 -3.32; Cu -1.27 -4.11 0.00; Cu 1.27 -4.11 0.00; Cu -1.27 -2.54 3.37; Cu 1.26 -2.54 -3.37; Cu 1.26 -2.54 3.37; Cu -1.27 -2.54 -3.37; Cu 3.80 -0.25 -2.23; Cu 3.80 -0.25 2.23; Cu -3.80 -0.25 2.23; Cu -3.81 -0.24 -2.22; Cu 0.00 -0.62 4.42; Cu -0.01 -0.62 -4.42; Cu 3.80 2.03 -1.21; Cu -3.80 2.03 1.21; Cu 3.81 2.03 1.21; Cu -3.81 2.03 -1.21; Cu 1.27 4.32 0.00; Cu -1.27 4.32 0.00; Cu 2.53 1.66 -3.35; Cu 2.54 1.66 3.35; Cu -2.54 1.66 3.35; Cu -2.55 1.66 -3.35; Cu 0.00 3.96 2.21; Cu -0.01 3.96 -2.21; Cu 0.00 -4.49 2.26; Cu 0.00 -4.50 -2.26; Cu 2.54 -0.63 4.43; Cu 2.54 -0.63 -4.43; Cu -2.55 -0.63 4.43; Cu -2.56 -0.63 -4.42; Cu 2.54 3.98 -2.22; Cu 2.54 3.97 2.22; Cu -2.55 3.97 2.22; Cu -2.55 3.97 -2.22; Cu 1.25 1.28 -5.48; Cu 1.26 1.28 5.48; Cu -1.27 1.28 5.48; Cu -1.28 1.28 -5.48; Cu 1.25 3.57 -4.38; Cu 1.26 3.57 4.38; Cu -1.27 3.57 4.38; Cu -1.27 3.57 -4.38; Cu -0.01 -2.93 5.50; Cu -0.01 -2.93 -5.50; Cu -0.01 6.23 -1.20; Cu 0.01 6.23 1.20; Cu 1.26 -4.82 4.40; Cu 1.26 -4.82 -4.40; Cu -1.27 -4.82 4.40; Cu -1.28 -4.82 -4.40; Cu 2.52 -2.92 -5.50; Cu 2.53 -2.92 5.49; Cu -2.54 -2.92 5.49; Cu -2.55 -2.92 -5.49; Cu 1.25 -1.02 6.55; Cu 1.25 -1.02 -6.55; Cu -1.28 -1.02 6.55; Cu -1.28 -1.02 -6.55; Cu 3.78 1.27 -5.50; Cu 3.79 1.27 5.50; Cu -3.80 1.27 5.50; Cu -3.81 1.27 -5.50; Cu 1.26 5.85 -3.33; Cu -1.27 5.85 3.33; Cu 1.26 5.85 3.33; Cu -1.27 5.85 -3.33; Cu -0.01 3.18 6.53; Cu -0.01 3.18 -6.54; Cu 0.00 -6.75 3.36; Cu -0.01 -6.75 -3.36; Cu 3.79 -1.02 6.56; Cu 3.79 -1.02 -6.56; Cu -3.81 -1.02 6.56; Cu -3.81 -1.02 -6.56; Cu -0.01 0.88 7.64; Cu -0.02 0.88 -7.64; Cu 2.51 3.18 -6.54; Cu 2.51 3.18 6.54; Cu -2.54 3.18 6.54; Cu -2.54 3.18 -6.54; Cu -0.01 5.46 5.49; Cu -0.01 5.46 -5.49; Cu 2.51 0.88 -7.64; Cu 2.51 0.88 7.64; Cu -2.54 0.88 7.64; Cu -2.54 0.88 -7.64; Cu 0.00 -8.29 0.00; Cu -0.01 -5.21 6.55; Cu -0.01 -5.21 -6.55; Cu 1.25 -3.31 7.65; Cu 1.25 -3.31 -7.65; Cu -1.28 -3.31 -7.65; Cu -1.28 -3.31 7.65; Cu -0.02 -1.40 8.69; Cu -0.02 -1.40 -8.69; Cu -0.01 7.75 -4.40; Cu 0.00 7.75 4.40; Cu 2.51 -1.40 -8.68; Cu 2.51 -1.40 8.68; Cu -2.55 -1.40 8.68; Cu -2.55 -1.40 -8.68; Cu 1.24 2.79 8.68; Cu 1.24 2.79 -8.68; Cu -1.28 2.79 8.68; Cu -1.28 2.79 -8.68; Cu 1.25 5.07 -7.64; Cu 1.25 5.07 7.64; Cu -1.28 5.07 7.64; Cu -1.28 5.07 -7.64; Cu 1.24 0.50 9.80; Cu 1.24 0.50 -9.81; Cu -1.29 0.50 9.80; Cu -1.29 0.50 -9.81; Cu 1.25 -5.59 8.68; Cu 1.25 -5.59 -8.69; Cu -1.28 -5.59 8.68; Cu -1.29 -5.59 -8.68; Cu -0.02 -3.70 9.81; Cu -0.02 -3.70 -9.81; Cu 3.77 0.50 9.81; Cu 3.77 0.50 -9.81; Cu -3.81 0.50 9.81; Cu -3.81 0.50 -9.81; Cu -0.01 -7.50 7.65; Cu -0.02 -7.50 -7.65; Cu 2.51 -3.69 9.81; Cu 2.51 -3.69 -9.81; Cu -2.55 -3.70 9.81; Cu -2.55 -3.70 -9.81; Cu -0.02 4.69 9.80; Cu -0.02 4.69 -9.81; Cu 1.24 -1.78 10.81; Cu 1.24 -1.78 -10.81; Cu -1.29 -1.78 10.81; Cu -1.29 -1.78 -10.81; Cu -0.02 2.41 10.81; Cu -0.02 2.41 -10.81; Cu -0.02 6.98 8.69; Cu -0.02 6.98 -8.70; Cu 2.50 2.41 10.81; Cu 2.50 2.41 -10.81; Cu -2.55 2.41 10.81; Cu -2.55 2.41 -10.81; Cu 3.77 -1.78 10.81; Cu 3.77 -1.78 -10.81; Cu -3.82 -1.78 10.81; Cu -3.82 -1.78 -10.81; Cu -0.02 0.14 12.00; Cu 2.50 0.14 12.00; Cu -2.55 0.14 12.00; Cu -0.02 -5.97 10.81; Cu -0.02 -5.97 -10.81; Cu 1.24 -4.05 12.00; Cu -1.29 -4.05 12.00; Cu 1.24 4.33 12.00; Cu -1.29 4.33 12.00; Cu -0.02 -8.25 12.00"}, "run_times": ["relaxations with the learned potential PET-MAD, which propose the guest's sites, 3 runs (108 to 176 atoms): 85 to 209 s each on 16 vCPUs (AMD EPYC, Intel Xeon).", "r²SCAN relaxation, 5 runs (108 to 176 atoms): 95 to 499 s each on 8 vCPUs (AMD EPYC, Intel Xeon).", "r²SCAN single point, with a search for lower electronic states, in the DFT code, 7 runs (108 to 176 atoms): 354 to 1,296 s each on 16 vCPUs (AMD EPYC, Intel Xeon, Intel Xeon 6975P-C).", "PBEsol stresses of the perfect crystal, for its lattice, in the DFT code (1 atoms): 4 s on 16 vCPUs (AMD EPYC).", "PBEsol single point, with a search for lower electronic states, in the DFT code, 2 runs (108 atoms): 319 to 336 s each on 8 vCPUs (AMD EPYC).", "RPBE stresses of the perfect crystal, for its lattice, in the DFT code (1 atoms): 5 s on 16 vCPUs (AMD EPYC).", "RPBE single point, with a search for lower electronic states, in the DFT code, 2 runs (108 atoms): 373 to 466 s each on 8 vCPUs (AMD EPYC).", "r²SCAN relaxation, 9 runs (176 atoms): 148 to 736 s each on 16 vCPUs (AMD EPYC, AMD EPYC 9755, Intel Xeon, Intel Xeon 6975P-C, Intel Xeon Platinum 8488C).", "PBEsol single point, with a search for lower electronic states, in the DFT code, 3 runs (176 atoms): 29 to 45 s each on one H100.", "PBEsol single point, with a search for lower electronic states, in the DFT code (176 atoms): 531 s on 16 vCPUs (AMD EPYC).", "RPBE single point, with a search for lower electronic states, in the DFT code, 3 runs (176 atoms): 29 to 37 s each on one H100.", "RPBE single point, with a search for lower electronic states, in the DFT code (176 atoms): 399 s on 16 vCPUs (AMD EPYC).", "r²SCAN relaxation (176 atoms): 14 s on one H100.", "r²SCAN single point, with a search for lower electronic states, in the DFT code, 4 runs (176 atoms): 76 to 83 s each on one H100.", "PBEsol single point, with a search for lower electronic states, in the DFT code (176 atoms): 33 s on one H200.", "RPBE single point, with a search for lower electronic states, in the DFT code (176 atoms): 33 s on one H200."]}